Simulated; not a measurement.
{"series": "Adsorption of pyridine on α-Al₂O₃(1-102)", "what_changes": "how the surface is ended", "about": "These values are gathered from the members' own records, and the series may have further members that aren't given here. A pair of members is compared in the methods that have both. The methods disagree on it if two put it in opposite orders, each by more than any stated margin, and it's otherwise too close to tell if one is within that margin. Signs are counted likewise. A percentage is null where the mean size is within the margin. Agreement between methods doesn't show that they're right.", "quantities": [{"quantity": "adsorption energy, in eV", "methods_and_checks": ["Plane-wave PAW DFT, with one adsorbate in a periodic slab's cell. A learned potential proposed the poses, r²SCAN+rVV10 relaxed the best, and the other functionals took its lowest structure, which they relaxed again on metals and left as it was elsewhere, so another form may be lower in them. Each value is for the lowest structure found in which the adsorbate stays whole, counted from the clean slab and the free adsorbate, and is negative for binding. A member that reacted in every start, or in effect in its lowest structure, is missing. Reactions weren't searched for and no barrier was calculated, so a member with no remark on a lower product may be only metastable too. Members can also differ in their cell, as each one's coverage shows, and unlike surfaces in their slab's thickness and in how fully they're ended."], "members": [{"member": "bare α-Al₂O₃(1-102)", "note": "0.8 per nm²; N bonded to the surface's Al at 2.00 Å", "r²SCAN+rVV10": -1.81, "rev-vdW-DF2": -1.65, "RPBE-D3": -1.6, "HSE06-D3": -1.85, "ωB97M-V": -1.84}, {"member": "fluorinated α-Al₂O₃(1-102), with 8.2 terminal F and 8.2 bridging F per nm²", "note": "0.8 per nm²; N bonded to the surface's Al at 1.93 Å, with 2 Al–O and 1 Al–F bonds of the slab opened; counted from a metastable form of the clean slab; its class is unchecked against measurements", "r²SCAN+rVV10": -2.62, "rev-vdW-DF2": -2.38, "RPBE-D3": -2.25, "HSE06-D3": -2.53, "ωB97M-V": -2.63}, {"member": "hydroxylated α-Al₂O₃(1-102), with 4.1 terminal OH and 4.1 bridging OH per nm²", "note": "0.8 per nm²; N bonded to the surface's Al at 2.03 Å; counted from a metastable form of the clean slab; its class is unchecked against measurements", "r²SCAN+rVV10": -1.63, "rev-vdW-DF2": -1.44, "RPBE-D3": -1.39, "HSE06-D3": -1.66, "ωB97M-V": -1.7}], "agreement": {"margin": 0.05, "all methods": {"on_each_member's_sign": {"agree": 3, "disagree": 0}, "on_each_pair's_order": {"agree": 3, "disagree": 0}}, "rev-vdW-DF2 against r²SCAN+rVV10": {"on_each_member's_sign": {"agree": 3, "disagree": 0}, "on_each_pair's_order": {"agree": 3, "disagree": 0}, "mean_difference": 0.197, "mean_absolute_difference_as_percent_of_the_mean_size": 9.7, "mean_absolute_difference_in_changes_between_members_as_percent_of_their_mean_size": 8.1}, "RPBE-D3 against r²SCAN+rVV10": {"on_each_member's_sign": {"agree": 3, "disagree": 0}, "on_each_pair's_order": {"agree": 3, "disagree": 0}, "mean_difference": 0.273, "mean_absolute_difference_as_percent_of_the_mean_size": 13.5, "mean_absolute_difference_in_changes_between_members_as_percent_of_their_mean_size": 16.2}, "HSE06-D3 against r²SCAN+rVV10": {"on_each_member's_sign": {"agree": 3, "disagree": 0}, "on_each_pair's_order": {"agree": 3, "disagree": 0}, "mean_difference": 0.00667, "mean_absolute_difference_as_percent_of_the_mean_size": 2.6, "mean_absolute_difference_in_changes_between_members_as_percent_of_their_mean_size": 13.1}, "ωB97M-V against r²SCAN+rVV10": {"on_each_member's_sign": {"agree": 3, "disagree": 0}, "on_each_pair's_order": {"agree": 3, "disagree": 0}, "mean_difference": -0.0367, "mean_absolute_difference_as_percent_of_the_mean_size": 1.8, "mean_absolute_difference_in_changes_between_members_as_percent_of_their_mean_size": 6.1}}}]}